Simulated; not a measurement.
{"formula": "LaEuPd4P4", "space_group": "P4/mmm", "property": "orbital make-up of the electronic states", "method": {"name": "r²SCAN, with Löwdin's projections of the states", "program": "our DFT code", "known_error": "In our tests on 61 crystals, our DFT code and VASP agreed within 0.05 eV on a centre and 1 point on a share nine times in ten, but another choice of orbitals often changes a share by 10 to 60% of itself, and typically moves a centre by 0.1 eV, or by 0.3 for an early metal's d and 0.7 for a metal's p."}, "notes": ["Our DFT code projects the states on free atoms' orbitals, made orthogonal by Löwdin's method, and our own script averages over energy, so counts and shares are approximate.", "A shell's centre is the mean energy of the middle 80% of its filled states, over all its element's atoms, and its marks are the means around their 10% and 90% points. Its count includes its share of the bonds, so a formally empty shell has one too.", "Energies are from the Fermi level, and states are counted down to −12 eV, or −17 for La 5d, Eu 5d and P 3p. A shell may have gaps between its marks, so its centre is a mean and needn't be a level. Weight in a distant band can pull a mark far out, and the centre too.", "Densities of states are of both spins, and are converged to about 5%, except beside narrow peaks and in dips. Those at the Fermi level are averaged over about 0.1 eV, so beside a steep edge they take in its tail.", "The rest of the states lies in shells that aren't named, such as most elements' outer s, or in no orbital, as between the atoms. Most metals' empty p shells aren't projected on, so their neighbours' counts and shares take in part of that weight.", "The d shells of La and Eu are wide enough to take in part of the neighbours' states, so their weight in the filled states and at the Fermi level can be too high.", "The f shell of La is empty in the free atom, so its count is mixed in from other states, and its weight in the filled states and at the Fermi level depends much on the projection.", "These states are calculated without spin–orbit coupling, which would split Eu 4f.", "The remaining notes are on the crystal's structure and ground state.", "r²SCAN puts Eu's filled 4f levels too high, which narrows the gap of a compound of divalent Eu or closes it, and its volume can be 5% too small.", "r²SCAN can choose the wrong magnetic order in a metal."], "caution": "The crystal's structure or ground state is in some doubt; see the notes after the results.", "structure": {"cell": {"a": 4.195, "c": 9.877}, "sites": [["La", "1a", 0, 0, 0], ["Eu", "1d", 0.5, 0.5, 0.5], ["Pd", "4i", 0, 0.5, 0.2528], ["P", "2g", 0, 0, 0.3882], ["P", "2h", 0.5, 0.5, 0.1143]], "relaxed_in": "r²SCAN", "starting_structure": "a guess, made by putting other elements into another crystal's structure, and relaxing or resizing it with learned potentials"}, "values": {"filled_shells": {"La 5d": {"electrons_per_atom": 2.2, "centre_eV": -3.3, "lower_mark_eV": null, "upper_mark_eV": -0.6}, "La 4f": {"electrons_per_atom": 0.2, "centre_eV": -2.29, "lower_mark_eV": -5.8, "upper_mark_eV": -0.3}, "Eu 5d": {"electrons_per_atom": 1.8, "centre_eV": null, "lower_mark_eV": null, "upper_mark_eV": -0.6}, "Eu 4f": {"electrons_per_atom": 6.8, "centre_eV": -0.4, "lower_mark_eV": -0.6, "upper_mark_eV": -0.2}, "Pd 4d": {"electrons_per_atom": 9.2, "centre_eV": -3.55, "lower_mark_eV": -5.6, "upper_mark_eV": -1.4}, "P 3p": {"electrons_per_atom": 3.5, "centre_eV": -4.56, "lower_mark_eV": -7.2, "upper_mark_eV": -1.0}}, "states_at_the_fermi_level_per_eV_per_atom": 0.45, "mean_states_per_eV_per_atom_in_ranges_from_the_fermi_level": {"−1.5 to 0 eV": 1.0, "−0.3 to 0 eV": 0.68, "0 to 0.3 eV": 0.37, "0 to 1.5 eV": 0.32}, "shares_at_the_fermi_level_percent": {"Eu 4f": 28, "P 3p": 25, "Pd 4d": 23, "La 5d": 8, "Eu 5d": 5, "La 4f": 2, "the rest": 8}, "states_at_the_fermi_level_per_eV_per_atom_of_its_element": {"La 5d": 0.35, "La 4f": 0.093, "Eu 5d": 0.24, "Eu 4f": 1.27, "Pd 4d": 0.26, "P 3p": 0.28}}, "ground_state": {"method": "r²SCAN", "program": "our DFT code", "energy_above_hull_meV_per_atom": 11, "magnetic_order": "antiferromagnetic", "kind_of_order_is_decided_in_this_method": false}, "notes_on_the_results": {"notes": ["Part of Eu 5d lies far down, among the s bands, which pull its lower mark down to −11.6 eV, and can pull its centre too, which comes out at −3.96 eV, so neither is given as a value.", "Part of La 5d lies far down, among the s bands, which pull its lower mark down to −9.3 eV, so that isn't given as a value.", "Within 1.5 eV of the Fermi level the density of states, per eV and atom and averaged over about 0.1 eV, is highest (2.55) at −0.40 eV. It stays above half of that from −0.58 to −0.28 eV. Within 1.5 eV of the Fermi level it is lowest (0.20) at +0.80 eV.", "The remaining notes are on the crystal's structure and ground state.", "The magnetic order is undecided, since the lowest states are too close to rank with confidence."]}, "run_times": {"this_property": ["Our DFT code, r²SCAN single point with density of states (20 atoms, 225 k-points, 1,296-point k-mesh for the density of states, spin-polarised): 2.2 min on 16 vCPUs (Intel Xeon)."]}}